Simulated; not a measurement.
{"property": "how strain changes a point defect's energies", "host": "germanium", "formula": "Ge", "defect": "a vacancy of Ge paired with a vacancy of Ge", "symbol": "v_Ge–v_Ge", "method": "Plane-wave PAW DFT, in a supercell of 256 sites with one k-point away from Γ, Gaussian smearing of 0.01 eV and no symmetry, at 0 K and without vibrations, dispersion or spin–orbit coupling. Each charge starts from its own lowest site, structure and spin, which a search of many sites, rebonded shapes and random moves had found in r²SCAN and HSE06, without strain and with an older build. Other low shapes or spins were tried again here, and any that came lower was taken. HSE06 relaxed the atoms to 0.005 eV/Å without strain, and to 0.01 at each strain of the series. DD-r²SCAN, r²SCAN and HSEsol each moved the atoms again, without strain. Each method has its own lattice and elastic constants, and its cutoff's middle is 390 eV in HSE06, 450 eV in DD-r²SCAN, 450 eV in r²SCAN and 570 eV in HSEsol. DD-r²SCAN is a dielectric-dependent global hybrid on r²SCAN, whose 5.8% of exact exchange is the inverse of r²SCAN's optical permittivity. Each relaxed cell was searched for lower electronic states, with an open shell's net spin held. A strained one starts from the unstrained structure and magnetic order, so another form may come lower under strain. Dipoles come from the stress less the perfect supercell's, averaged over the defect's own symmetry. Charged formation energies have Kumagai and Oba's correction, with r²SCAN's static permittivity and its slope in the strain. Their dipoles take the band edge's own slope, in place of the program's estimated offset.", "known_error": "Against measurements, and as a share of their mean size, HSE06 missed the volumes of 12 dopants in Si, Ge, GaAs and diamond by 20% on average, the pressure shifts of 16 levels in Si, Ge, GaAs and InP by 19%, and the traceless dipoles of 6 defects in Si and diamond by 26%, with every clear sign right. Most of those levels' shifts are largely the band's own. No other host was checked, and so no oxide or nitride.", "definitions": "Strain and stress are positive in tension. The conventional cell's a lies along x and its b in the plane of x and y, and tensors are listed as xx, yy, zz, yz, xz and xy. The elastic dipole is minus the formation energy's slope in the strain, with the atoms' chemical potentials fixed. The relaxation volume is that energy's slope in the pressure, where 1 Å³ is 6.24 meV/GPa. It's the crystal's change of volume at a fixed number of sites. An atom's listed neighbours are only its nearest, and may leave out bonds that are over about a tenth longer. So these volumes and the series leave out the new site that a vacancy's atom may take elsewhere, which its formation volume and enthalpy would include. A charged defect's values depend on where its electrons go, and have the Fermi level tied to the valence band's top unless they name the conduction band. Where a strain splits either edge, dipoles and slopes take its mean, while the series takes the highest valence state and the lowest conduction one. Germanium's gap and conduction edge are taken at L, as in the real crystal, though a method can put Γ lower. Under biaxial strain the crystal is a film on the named plane with a free face, and under uniaxial stress a bar along the named direction with free sides, both by linear elasticity. Slopes are for the printed orientation under each equivalent plane or direction. The series takes at each sign the one that lowers the energy most, as if the defect could turn. Each charge is oriented and turned by itself, so the difference of two charges' printed slopes needn't be a level's.", "notes": ["In this host relaxation volumes, and the slopes that follow from them, depend on the supercell's size. In r²SCAN a larger supercell changed 9 of 13 tested states' relaxation volumes in this host by 12 to 36%.", "At the charge 0: Another spin lay close in the search, so the spin is uncertain.", "At the charge -2: Another spin lay close in the search, so the spin is uncertain.", "At the charge -3: Another spin lay close in the search, so the spin is uncertain.", "By the search it can also take the charge -4, at which it wasn't strained.", "r²SCAN has no value for the charge -2, since its spin was shared out differently.", "In HSE06 the search for lower electronic states lowered the charge -2 by 0.02 eV, and the values are for that lower state.", "r²SCAN has no value for the charge -3, since its spin was shared out differently."], "host_crystal": {"space_group": "Fd-3m", "a_b_c_Å": {"HSE06": [5.686, 5.686, 5.686], "DD-r²SCAN": [5.667, 5.667, 5.667], "r²SCAN": [5.676, 5.676, 5.676], "HSEsol": [5.635, 5.635, 5.635]}, "volume_per_atom_Å3": {"HSE06": 22.98, "DD-r²SCAN": 22.75, "r²SCAN": 22.86, "HSEsol": 22.37}, "bulk_modulus_GPa": {"HSE06": 72, "DD-r²SCAN": 74, "r²SCAN": 72, "HSEsol": 78}, "elastic_constants_in_HSE06_GPa": {"C11": 128, "C12": 44, "C44": 68}, "band_gap_eV": {"HSE06": 0.74, "DD-r²SCAN": 0.67, "r²SCAN": 0.43, "HSEsol": 0.77}, "gap_under_pressure_meV_per_GPa": {"HSE06": 50.6, "DD-r²SCAN": 48.3, "r²SCAN": 46.5, "HSEsol": 48.9}, "dipole_to_add_per_unit_charge_for_the_conduction_band_in_HSE06_eV": [3.7, 3.7, 3.7, 0.0, 0.0, 0.0]}, "states": [{"charge": 0, "net_spin_μB": 2, "structure_in_HSE06": {"point_group_within_0.04_Å": "-3m", "in_words": "A site of Ge, which in the perfect crystal has 4 neighbours at a mean 2.46 Å, is empty, with 3 Ge at 2.17 to 2.18 Å from its middle. A site of Ge, which in the perfect crystal has 4 neighbours at a mean 2.46 Å, is empty, with 3 Ge at 2.17 to 2.19 Å from its middle. The host's other largest moves are Ge by 0.31 Å and Ge by 0.30 Å. The largest moments, in μB, are 0.17 on Ge, 0.17 on Ge, 0.16 on Ge and 0.16 on Ge.", "nearest_atoms_Å": ["Ge 2.00 1.99 0.47", "Ge 2.00 -0.48 -2.00", "Ge -2.00 0.48 2.00", "Ge -2.00 -1.99 -0.48", "Ge -0.49 2.00 -2.00", "Ge 0.48 -2.00 2.00"]}, "elastic_dipole_eV": {"HSE06": [-11.9, -11.9, -11.9, -5.4, -5.4, 5.4], "DD-r²SCAN": [-12.0, -12.0, -12.0, -5.3, -5.3, 5.3], "r²SCAN": [-12.0, -12.0, -12.0, -5.3, -5.3, 5.3], "HSEsol": [-14.4, -14.4, -14.4, -6.0, -6.0, 6.0]}, "relaxation_volume_Å3": {"HSE06": -26.5, "DD-r²SCAN": -26.0, "r²SCAN": -26.9, "HSEsol": -29.6}, "slopes_of_the_formation_energy": {"meV_per_%_of_biaxial_strain": {"(0 0 1), (0 1 0), (1 0 0)": {"HSE06": 156, "DD-r²SCAN": 156, "r²SCAN": 157, "HSEsol": 182}}, "meV_per_%_of_strain_under_uniaxial_stress": {"[1 1 0], [1 0 -1], [0 1 -1]": {"HSE06": 21, "DD-r²SCAN": 22, "r²SCAN": 23, "HSEsol": 27}, "[1 -1 0], [0 1 1], [1 0 1]": {"HSE06": 132, "DD-r²SCAN": 131, "r²SCAN": 131, "HSEsol": 150}}}}, {"charge": -2, "net_spin_μB": 0, "structure_in_HSE06": {"point_group_within_0.04_Å": "-3m", "in_words": "A site of Ge, which in the perfect crystal has 4 neighbours at a mean 2.46 Å, is empty, with 3 Ge at 2.10 Å from its middle. A second has the same distances. The host's other largest moves are Ge by 0.36 Å, Ge by 0.36 Å, Ge by 0.36 Å and Ge by 0.36 Å. The largest moments, in μB, are 0.17 on Ge, 0.17 on Ge, 0.17 on Ge and -0.17 on Ge.", "nearest_atoms_Å": ["Ge 0.48 1.94 1.94", "Ge -1.94 1.94 -0.48", "Ge -1.94 -0.48 1.94", "Ge -0.48 -1.94 -1.94", "Ge 1.94 0.47 -1.94", "Ge 1.94 -1.94 0.47"]}, "elastic_dipole_eV": {"HSE06": [-13.0, -13.0, -13.0, 2.4, -2.4, -2.4], "DD-r²SCAN": [-13.2, -13.2, -13.2, 2.2, -2.2, -2.2], "HSEsol": [-15.6, -15.6, -15.6, 2.5, -2.5, -2.5]}, "relaxation_volume_Å3": {"HSE06": -28.7, "DD-r²SCAN": -28.7, "HSEsol": -32.2}, "relaxation_volume_with_the_Fermi_level_at_the_conduction_band_Å3": {"HSE06": -45.0, "DD-r²SCAN": -44.1, "HSEsol": -47.9}, "slopes_of_the_formation_energy": {"meV_per_%_of_biaxial_strain": {"(0 0 1), (0 1 0), (1 0 0)": {"HSE06": 169, "DD-r²SCAN": 172, "HSEsol": 198}}, "meV_per_%_of_strain_under_uniaxial_stress": {"[1 1 0], [1 0 1], [0 1 -1]": {"HSE06": 108, "DD-r²SCAN": 107, "HSEsol": 122}, "[1 -1 0], [1 0 -1], [0 1 1]": {"HSE06": 58, "DD-r²SCAN": 62, "HSEsol": 71}}}}, {"charge": -3, "net_spin_μB": 1, "structure_in_HSE06": {"point_group_within_0.04_Å": "m", "in_words": "A site of Ge, which in the perfect crystal has 4 neighbours at a mean 2.46 Å, is empty, with 3 Ge at 2.04 to 2.05 Å from its middle. A site of Ge, which in the perfect crystal has 4 neighbours at a mean 2.46 Å, is empty, with 3 Ge at 2.08 to 2.09 Å from its middle. The host's other largest moves are Ge by 0.43 Å, Ge by 0.42 Å, Ge by 0.42 Å and Ge by 0.38 Å. The largest moments, in μB, are 0.18 on Ge, 0.15 on Ge and 0.15 on Ge.", "nearest_atoms_Å": ["Ge 1.89 0.47 -1.89", "Ge 1.85 -1.96 0.44", "Ge -0.44 -1.96 -1.85", "Ge -1.90 1.95 -0.47", "Ge 0.47 1.95 1.90", "Ge -1.92 -0.49 1.92"]}, "elastic_dipole_eV": {"HSE06": [-13.6, -10.2, -13.6, -0.2, -4.6, 0.2], "DD-r²SCAN": [-13.5, -10.4, -13.5, -0.5, -4.3, 0.5], "HSEsol": [-16.0, -12.7, -16.0, -0.3, -4.8, 0.3]}, "relaxation_volume_Å3": {"HSE06": -27.6, "DD-r²SCAN": -27.1, "HSEsol": -30.7}, "relaxation_volume_with_the_Fermi_level_at_the_conduction_band_Å3": {"HSE06": -51.9, "DD-r²SCAN": -50.4, "HSEsol": -54.2}, "slopes_of_the_formation_energy": {"meV_per_%_of_biaxial_strain": {"(0 0 1), (1 0 0)": {"HSE06": 143, "DD-r²SCAN": 145, "HSEsol": 170}, "(0 1 0)": {"HSE06": 201, "DD-r²SCAN": 199, "HSEsol": 227}}, "meV_per_%_of_strain_under_uniaxial_stress": {"[1 1 0], [0 1 -1]": {"HSE06": 68, "DD-r²SCAN": 66, "HSEsol": 79}, "[1 -1 0], [0 1 1]": {"HSE06": 72, "DD-r²SCAN": 76, "HSEsol": 86}, "[1 0 -1]": {"HSE06": 52, "DD-r²SCAN": 54, "HSEsol": 61}, "[1 0 1]": {"HSE06": 145, "DD-r²SCAN": 141, "HSEsol": 160}}}}], "levels": [{"transition": "(0/-2)", "above_the_valence_band_eV": {"HSE06": 0.18, "DD-r²SCAN": 0.13, "HSEsol": 0.15}, "growth_of_its_distance_from_the_valence_band_meV_per_GPa": {"HSE06": -7, "DD-r²SCAN": -8, "HSEsol": -8}, "growth_of_its_distance_from_the_conduction_band_meV_per_GPa": {"HSE06": 58, "DD-r²SCAN": 57, "HSEsol": 57}}, {"transition": "(-2/-3)", "above_the_valence_band_eV": {"HSE06": 0.63, "DD-r²SCAN": 0.59, "HSEsol": 0.62}, "growth_of_its_distance_from_the_valence_band_meV_per_GPa": {"HSE06": 7, "DD-r²SCAN": 9, "HSEsol": 9}, "growth_of_its_distance_from_the_conduction_band_meV_per_GPa": {"HSE06": 43, "DD-r²SCAN": 39, "HSEsol": 39}}], "agreement_of_the_methods": "Each of the defect's volumes and slopes has 3 to 4 methods. Of the 21 that aren't close to zero, they agree on every sign, and their range is a median 13% of the largest size. They agree on the order of the charges' volumes.", "series_in_HSE06": {"hydrostatic_pressure": {"volume_change_%": [-1.5, 0.0, 1.5], "pressure_GPa": [1.13, 0.0, -1.04], "band_gap_eV": [0.796, 0.74, 0.686], "charge_0": {"change_in_formation_energy_meV": [-200, 0, 159], "mean_distance_from_an_empty_site_of_Ge_to_its_neighbours_Å": [2.12, 2.176, 2.23]}, "charge_-2": {"change_in_formation_energy_meV": [-216, 0, 175], "mean_distance_from_an_empty_site_of_Ge_to_its_neighbours_Å": [2.058, 2.104, 2.146]}, "charge_-3": {"change_in_formation_energy_meV": [-210, 0, 169], "mean_distance_from_an_empty_site_of_Ge_to_its_neighbours_Å": [2.024, 2.066, 2.109]}, "(0/-2)_above_the_valence_band_eV": [0.171, 0.179, 0.187], "(-2/-3)_above_the_valence_band_eV": [0.632, 0.626, 0.621]}, "biaxial_strain_on_(0 0 1)_unless_another_is_named": {"strain_%": [-2.0, -1.0, 0.0, 1.0, 2.0], "stress_GPa": [-3.05, -1.47, 0.0, 1.36, 2.62], "volume_change_per_unit_strain": 1.3, "band_gap_eV": [0.715, 0.735, 0.74, 0.598, 0.45], "rise_of_the_valence_top_beyond_its_mean_slope_meV": [101, 48, 0, 91, 179], "what_spin–orbit_coupling_would_add_to_that_rise_meV": [1, 0, 0, -35, -54], "charge_0": {"change_in_formation_energy_meV": [-496, -202, 0, 113, 153], "mean_distance_from_an_empty_site_of_Ge_to_its_neighbours_Å": [2.113, 2.138, 2.176, 2.228, 2.284]}, "charge_-2": {"change_in_formation_energy_meV": [-681, -300, 0, -45, -148], "mean_distance_from_an_empty_site_of_Ge_to_its_neighbours_Å": [2.024, 2.063, 2.104, 2.146, 2.189]}, "charge_-3": {"plane": ["(0 1 0)", "(0 1 0)", null, "(0 0 1)", "(0 0 1)"], "change_in_formation_energy_meV": [-858, -386, 0, -168, -384], "mean_distance_from_an_empty_site_of_Ge_to_its_neighbours_Å": [2.0, 2.031, 2.066, 2.107, 2.143]}, "(0/-2)_above_the_valence_band_eV": [0.086, 0.13, 0.179, 0.099, 0.028], "(-2/-3)_above_the_valence_band_eV": [0.449, 0.541, 0.626, 0.503, 0.391]}, "uniaxial_stress_along_[1 1 0]_unless_another_is_named": {"strain_%": [-1.0, 0.0, 1.0], "stress_GPa": [-1.42, 0.0, 1.35], "volume_change_per_unit_strain": 0.64, "band_gap_eV": [0.639, 0.74, 0.616], "rise_of_the_valence_top_beyond_its_mean_slope_meV": [68, 0, 44], "what_spin–orbit_coupling_would_add_to_that_rise_meV": [-27, 0, -12], "charge_0": {"direction": ["[1 -1 0]", null, "[1 1 0]"], "change_in_formation_energy_meV": [-164, 0, 11], "mean_distance_from_an_empty_site_of_Ge_to_its_neighbours_Å": [2.156, 2.176, 2.191]}, "charge_-2": {"direction": ["[1 1 0]", null, "[1 -1 0]"], "change_in_formation_energy_meV": [-264, 0, -42], "mean_distance_from_an_empty_site_of_Ge_to_its_neighbours_Å": [2.08, 2.104, 2.12]}, "charge_-3": {"direction": ["[1 0 1]", null, "[1 0 -1]"], "change_in_formation_energy_meV": [-374, 0, -92], "mean_distance_from_an_empty_site_of_Ge_to_its_neighbours_Å": [2.046, 2.066, 2.08]}, "(0/-2)_above_the_valence_band_eV": [0.129, 0.179, 0.152], "(-2/-3)_above_the_valence_band_eV": [0.517, 0.626, 0.576]}}, "run_times": ["HSE06 relaxation and search for lower states of the perfect supercell, in the DFT code (256 atoms): 84 s on one H200.", "HSE06 relaxation and search for lower states, in the DFT code, 3 runs (254 atoms): 180 to 656 s each on one H100.", "HSE06 relaxations and searches for lower states under strain of the perfect supercell, in the DFT code, 7 runs (256 atoms): 146 to 286 s each on one H200.", "HSE06 relaxations and searches for lower states under strain, in the DFT code, 3 runs (254 atoms): 822 to 1,496 s each on one H100.", "r²SCAN relaxation and search for lower states of the perfect supercell, in the DFT code (256 atoms): 252 s on 32 vCPUs (AMD EPYC).", "r²SCAN relaxation, in the DFT code, 3 runs (254 atoms): 480 to 986 s each on 32 vCPUs (AMD EPYC 9755, Intel Xeon).", "r²SCAN relaxation, in the DFT code (254 atoms): 370 s on 16 vCPUs (AMD EPYC 9755).", "HSE06 relaxation, in the DFT code, 4 runs (254 atoms): 23 to 64 s each on one H100.", "DD-r²SCAN relaxation and search for lower states of the perfect supercell, in the DFT code (256 atoms): 108 s on one H200.", "DD-r²SCAN relaxation and search for lower states, in the DFT code, 3 runs (254 atoms): 204 to 567 s each on one H100.", "r²SCAN relaxation and search for lower states, in the DFT code, 3 runs (254 atoms): 1,570 to 3,868 s each on 32 vCPUs (Intel Xeon).", "HSEsol relaxation and search for lower states of the perfect supercell, in the DFT code (256 atoms): 139 s on one H200.", "HSEsol relaxation and search for lower states, in the DFT code, 3 runs (254 atoms): 292 to 1,466 s each on one H100."]}